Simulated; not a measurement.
{"formula": "La4O4(PO4)Cl", "space_group": "Pmn2_1", "property": "Bader charges", "method": {"name": "r²SCAN, with Bader's analysis of the density", "program": "our DFT code", "known_error": "In our tests on over 100 crystals, our DFT code's and VASP's mean charges of an element differed by 0.01 e in the median, and by about 0.3 e at most, in perchlorates, where our DFT code's match a calculation with all the electrons."}, "notes": ["Sites are numbered by element in the order of the structure's list, and are given only where an element's atoms differ by 0.05 e or more.", "A Bader charge is not an oxidation state: in a salt it's usually smaller, and in an alloy it also counts how the atoms share the space.", "Our own script averages the atoms' charges, and gives any maximum of the density on a bond between two like atoms of a non-metal or metalloid to those atoms.", "The remaining notes are on the crystal's structure and ground state.", "The gap in r²SCAN is typically 20 to 30% too narrow, by our tests."], "caution": "The crystal's structure or ground state is in some doubt; see the notes after the results.", "structure": {"cell": {"a": 13.369, "b": 5.973, "c": 5.772}, "sites": [["La", "4b", 0.1595, 0.0147, 0], ["La", "4b", 0.1644, 0.4922, 0.4875], ["P", "2a", 0, 0.5468, 0.9725], ["O", "2a", 0, 0.5738, 0.7065], ["O", "2a", 0, 0.7842, 0.0828], ["O", "4b", 0.0935, 0.4199, 0.0548], ["O", "4b", 0.2362, 0.7603, 0.7467], ["O", "4b", 0.2465, 0.7539, 0.2413], ["Cl", "2a", 0, 0.0921, 0.5422]], "relaxed_in": "r²SCAN", "starting_structure": "a guess, made by putting other elements into another crystal's structure, and relaxing or resizing it with learned potentials"}, "values": {"mean_charges_e": {"La": 2.17, "P": 3.86, "O": -1.46, "Cl": -0.81}, "charges_of_unlike_sites_e": {"O1": -1.57, "O2": -1.57, "O3": -1.58, "O4": -1.35, "O5": -1.35}, "mean_basin_volumes_Å3": {"La": 19.5, "P": 2.8, "O": 14.7, "Cl": 32.1}}, "ground_state": {"method": "r²SCAN", "program": "our DFT code", "energy_above_hull_meV_per_atom": 24, "magnetic_order": "none"}, "notes_on_the_results": {"notes": ["The remaining notes are on the crystal's structure and ground state.", "The crystal's relaxation moved far from the starting structure.", "The crystal lies 24 meV per atom above another structure of this formula, in space group P2_1/c."]}, "run_times": {"this_property": ["Our DFT code, r²SCAN single point with Bader charges (28 atoms, 100 k-points): 40 s on 16 vCPUs (Intel Xeon)."]}}